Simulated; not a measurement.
{"formula": "FrTlO", "space_group": "C2/m", "property": "Bader charges", "method": {"name": "r²SCAN+rVV10, with Bader's analysis of the density", "program": "our DFT code", "known_error": "In our tests on over 100 crystals, our DFT code's and VASP's mean charges of an element differed by 0.01 e in the median, and by about 0.3 e at most, in perchlorates, where our DFT code's match a calculation with all the electrons."}, "notes": ["A Bader charge is not an oxidation state: in a salt it's usually smaller, and in an alloy it also counts how the atoms share the space.", "Our own script averages the atoms' charges, and gives any maximum of the density on a bond between two like atoms of a non-metal or metalloid to those atoms.", "The values leave out spin–orbit coupling.", "The remaining notes are on the crystal's structure and ground state.", "Nearly all the compounds of Fr from which the hull is built are copies of like elements' compounds, so a missing competing phase is likelier than usual.", "The gap in r²SCAN+rVV10 is typically 20 to 30% too narrow, by our tests."], "structure": {"cell": {"a": 14.253, "b": 3.815, "c": 6.603, "beta": 106.29}, "sites": [["Fr", "4i", 0.1185, 0, 0.3405], ["Tl", "4i", 0.3496, 0, 0.14], ["O", "4i", 0.2471, 0, 0.7976]], "relaxed_in": "r²SCAN+rVV10", "starting_structure": "a guess, made by putting other elements into another crystal's structure, with its cell estimated from like compounds, by learned potentials and a fit to DFT's volumes"}, "values": {"mean_charges_e": {"Fr": 0.77, "Tl": 0.47, "O": -1.25}, "mean_basin_volumes_Å3": {"Fr": 38.9, "Tl": 32.3, "O": 15.0}}, "ground_state": {"method": "r²SCAN+rVV10", "program": "our DFT code", "energy_above_hull_meV_per_atom": 0, "magnetic_order": "none"}, "run_times": {"this_property": ["Our DFT code, r²SCAN+rVV10 single point with Bader charges (6 atoms, 240 k-points): 37 s on 4 vCPUs (Intel Xeon)."]}}